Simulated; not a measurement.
{"material": "amorphous Si₉₃Ti₇ oxynitride with 40% N", "family": "silicate, aluminate and oxynitride glasses", "design": {"Al": 0, "Mg": 0, "Sr": 0, "La": 0, "Y": 0, "Sc": 0, "Ta": 0, "Ti": 7, "nitrogen": 40}, "nominal_atomic_percent": {"Si": 34.88, "Ti": 2.62, "O": 37.5, "N": 25.0}, "method": "One small cell of this glass, which a learned potential quenched from the melt. r²SCAN in the DFT code relaxed the atoms without spin, in a cell whose volume the potential had set, and HSE06 was run on the result. A gap lies between a cell's highest filled and lowest empty levels at Γ, so tail and defect states count. The formation energy is from the elements' crystals and O₂ and N₂ molecules, with no correction. The quench is many orders of magnitude faster than any real melt's, and the glass has no hydrogen or pores, so a deposited film may be denser or lighter. This composition may crystallise, unmix or lose nitrogen when it is really melted.", "check_against_measurements": "None of these values has been checked against measurements.", "atoms_in_the_cell": {"N": 20, "O": 30, "Si": 28, "Ti": 2}, "shows_crystalline_order": false, "formation_energy_ev_per_atom": -2.097, "r2scan_gap_ev": 2.452, "hse06_gap_ev": 3.669, "relaxation": {"converged": true, "steps": 7, "energy_change_ev": -0.158, "largest_force_left_ev_per_angstrom": 0.045}, "structure_from_the_learned_potential": {"cubic_cell_side_angstrom": 10.051, "positions_angstrom": {"N": [[2.176, 2.094, 9.528], [6.431, 7.313, 5.602], [3.038, 1.828, 2.117], [6.51, 4.575, 4.696], [0.338, 9.897, 4.75], [8.395, 4.323, 7.036], [2.677, 4.469, 0.799], [7.581, 9.307, 3.97], [5.272, 2.363, 0.632], [5.682, 5.415, 7.516], [3.68, 6.898, 9.677], [6.344, 2.817, 6.928], [9.959, 8.435, 2.868], [9.219, 4.044, 3.807], [9.217, 7.538, 5.431], [1.306, 1.295, 6.95], [0.921, 2.502, 4.4], [6.996, 3.928, 2.231], [5.838, 0.248, 5.946], [7.82, 8.54, 8.047]], "O": [[0.542, 2.524, 1.572], [0.662, 4.282, 8.761], [9.316, 8.614, 0.269], [0.776, 4.717, 6.186], [2.708, 9.592, 8.642], [1.41, 7.177, 0.973], [5.88, 0.696, 8.484], [1.344, 9.954, 1.112], [4.617, 9.534, 0.284], [2.849, 0.588, 4.659], [5.09, 0.291, 3.285], [1.974, 7.482, 4.653], [3.832, 1.663, 7.336], [5.32, 4.974, 0.118], [8.965, 1.235, 2.868], [3.38, 6.591, 2.526], [4.754, 8.251, 7.857], [7.179, 0.102, 0.409], [6.867, 2.03, 4.163], [1.865, 5.015, 3.901], [4.121, 5.94, 5.095], [9.159, 0.784, 8.836], [9.763, 6.523, 7.89], [7.808, 6.527, 3.324], [0.158, 9.104, 7.318], [4.549, 4.082, 2.601], [3.293, 4.501, 8.342], [7.334, 3.805, 9.408], [8.763, 1.423, 6.313], [4.518, 2.529, 4.36]], "Si": [[0.529, 8.195, 4.5], [1.407, 1.083, 5.224], [9.194, 7.855, 7.167], [5.637, 5.785, 5.739], [2.534, 1.099, 8.133], [4.493, 5.528, 8.84], [6.333, 3.769, 0.652], [3.816, 3.22, 1.438], [2.791, 6.262, 1.019], [9.814, 0.658, 7.338], [9.155, 9.839, 3.53], [2.126, 3.851, 9.321], [5.412, 1.44, 7.105], [7.723, 7.644, 4.538], [3.801, 1.286, 3.563], [6.35, 0.421, 4.327], [2.907, 6.256, 4.051], [7.738, 4.906, 3.41], [3.878, 8.571, 9.198], [0.741, 4.181, 4.683], [1.728, 1.485, 1.052], [6.893, 4.157, 7.86], [5.688, 0.733, 0.068], [8.317, 9.538, 9.434], [9.899, 4.948, 7.513], [0.527, 8.517, 1.285], [5.738, 3.408, 3.589], [9.891, 2.558, 3.037]], "Ti": [[6.223, 8.687, 6.955], [7.833, 2.928, 5.774]]}}, "structure_relaxed_by_dft": {"cubic_cell_side_angstrom": 10.051, "positions_angstrom": {"N": [[2.193, 2.1, 9.533], [6.471, 7.283, 5.601], [3.024, 1.827, 2.138], [6.505, 4.578, 4.687], [0.349, 9.914, 4.755], [8.388, 4.281, 7.026], [2.663, 4.482, 0.807], [7.579, 9.309, 4.002], [5.253, 2.382, 0.638], [5.672, 5.406, 7.512], [3.663, 6.912, 9.679], [6.334, 2.808, 6.961], [9.935, 8.45, 2.873], [9.258, 4.087, 3.735], [9.239, 7.533, 5.41], [1.294, 1.306, 6.961], [0.936, 2.509, 4.373], [6.984, 3.916, 2.226], [5.84, 0.228, 5.964], [7.84, 8.575, 8.005]], "O": [[0.536, 2.526, 1.554], [0.669, 4.28, 8.737], [9.296, 8.6, 0.259], [0.768, 4.727, 6.164], [2.715, 9.596, 8.635], [1.408, 7.192, 0.99], [5.872, 0.71, 8.487], [1.318, 9.953, 1.116], [4.606, 9.567, 0.294], [2.854, 0.594, 4.696], [5.072, 0.279, 3.296], [1.994, 7.506, 4.615], [3.822, 1.684, 7.335], [5.33, 4.995, 0.114], [8.956, 1.256, 2.884], [3.406, 6.596, 2.518], [4.795, 8.271, 7.901], [7.177, 0.12, 0.397], [6.865, 2.011, 4.192], [1.888, 5.023, 3.888], [4.127, 5.963, 5.095], [9.19, 0.764, 8.841], [9.724, 6.498, 7.874], [7.812, 6.519, 3.303], [0.203, 9.068, 7.303], [4.547, 4.083, 2.611], [3.299, 4.493, 8.353], [7.329, 3.79, 9.403], [8.754, 1.353, 6.327], [4.517, 2.525, 4.366]], "Si": [[0.547, 8.213, 4.489], [1.405, 1.106, 5.229], [9.203, 7.848, 7.151], [5.642, 5.774, 5.731], [2.533, 1.105, 8.132], [4.493, 5.531, 8.85], [6.328, 3.781, 0.647], [3.8, 3.23, 1.467], [2.787, 6.273, 1.027], [9.822, 0.612, 7.342], [9.146, 9.866, 3.556], [2.124, 3.858, 9.324], [5.393, 1.414, 7.104], [7.748, 7.634, 4.511], [3.793, 1.284, 3.586], [6.329, 0.406, 4.343], [2.918, 6.265, 4.039], [7.745, 4.902, 3.389], [3.887, 8.59, 9.216], [0.745, 4.188, 4.659], [1.717, 1.477, 1.061], [6.898, 4.165, 7.866], [5.682, 0.751, 0.064], [8.312, 9.542, 9.423], [9.892, 4.93, 7.489], [0.494, 8.513, 1.29], [5.735, 3.406, 3.601], [9.887, 2.575, 3.019]], "Ti": [[6.233, 8.654, 6.949], [7.8, 2.842, 5.831]]}}, "run_times": ["a learned potential's quench at 7 K/ps in LAMMPS, 4 melts to a run, 4 runs (400 atoms): 7,443 to 7,630 s each on 4 vCPUs (AMD EPYC).", "a learned potential's quench of 6 small cells in LAMMPS (80 atoms): 366 s on 4 vCPUs (AMD EPYC).", "r²SCAN relaxation, 6 runs (80 atoms): 34 to 71 s each on 16 vCPUs (Intel Xeon).", "r²SCAN single point, 6 runs (80 atoms): 6 to 10 s each on 16 vCPUs (Intel Xeon).", "HSE06 single point, 6 runs (80 atoms): 18 to 31 s each on 16 vCPUs (Intel Xeon)."]}